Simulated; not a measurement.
{"material": "I4/mmm BaO₂(001) on Fm-3m KH(100)", "family": "junctions of semiconductors and insulators", "design": {"substrate": "KH", "film": "BaO2", "fit": 1}, "method": "One abrupt interface between two stoichiometric slabs in vacuum, at 0 K, with the film strained to the substrate. Indices are on the axes of each space group's standard setting. Each crystal was relaxed beforehand in r²SCAN+rVV10 in VASP. The learned potential PET-MAD ranked its faces and endings, and with D3 chose the arrangement, and but for magnetic metals and some other magnets set the film's thinning and inner displacements and each slab's far face, which DFT holds as they are. r²SCAN+rVV10 in our DFT code (PAW, 480 eV, dipole correction) relaxed up to 6 Å on each side of the interface, and the same atoms of each slab alone, for up to three pairs of endings. The values are those of the pair with the highest work of separation less the cost of its two cuts, which is the potential's less what the bare slabs gain in DFT. Band edges are those of the unstrained bulk crystals in HSE06, plus any spin–orbit shift from r²SCAN in VASP, lined up by the atoms' potentials in each slab's middle, and followed to the interface along any field there.", "check_against_measurements": {"summary": "The valence offsets were compared with published measurements on 103 pairs, whatever face was measured, and the conduction offsets on 40, many of them derived from measured gaps. They were 0.91 and 0.93 eV off (root mean square). Half of the valence offsets were within 0.38 eV, but 19 missed by over 1 eV, and the worst by 3.9 eV. Sorted afterwards, those with a face that is said to be made neutral by a partly filled plane, or with a warning of a field, did no better than predicting no change, and those with a gap of over 6 eV were about 1.2 eV off. The work and the dipole are unchecked. About a fifth of the library was added after this comparison: most of its magnets, ordered alloys and semimetals, every crystal of over 24 atoms, and those with Pr, Nd or a noble gas.", "properties": {"valence offset": {"bar": "missed, with a mean error in a change of 0.92 eV, against a bar of 0.35 and 1.76 for predicting no change", "least_change_taken_as_resolved": "0.95 eV"}, "conduction offset": {"bar": "missed, with a mean error in a change of 0.70 eV, against a bar of 0.35 and 1.42 for predicting no change", "least_change_taken_as_resolved": "0.95 eV"}}}, "known_limit": "Our DFT code often warns that a k-mesh, which is shifted off Γ, lacks the crystal's symmetry. For 107 bulk crystals with that warning, the HSE06 gaps were within 0.1 eV of VASP's. Its effect on the slabs is untested.", "warnings": ["Nothing tests how far the two crystals would react in time, or whether this interface could be grown. Other faces, endings or oxygen contents can give very different values."], "substrate": {"formula": "KH", "space_group": "Fm-3m", "lattice_lengths_A": [5.623, 5.623, 5.623], "face": "(100)", "cells_in_the_ending": 1, "outer_planes_before_relaxing": "KH, KH at 2.8 Å", "on_the_relaxed_bare_face": "each element's outermost atom lies at a depth of 0.0 Å for K and 0.0 Å for H", "hse06_gap_eV": 4.51, "r2scan_rvv10_gap_without_spin_orbit_coupling_eV": 3.82, "spin_orbit_coupling_included": false, "bare_ionisation_energy_eV": 4.45, "bare_electron_affinity_eV": -0.06}, "film": {"formula": "BaO2", "space_group": "I4/mmm", "lattice_lengths_A": [3.79, 3.79, 6.813], "face": "(001)", "cells_in_the_ending": 1, "outer_planes_before_relaxing": "O, Ba at 0.7 Å, O at 1.5 Å", "on_the_relaxed_bare_face": "each element's outermost atom lies at a depth of 0.0 Å for O and 0.8 Å for Ba", "note": "The lattice lengths are the unstrained crystal's, and the bare levels the strained film's.", "hse06_gap_eV": 3.86, "r2scan_rvv10_gap_without_spin_orbit_coupling_eV": 2.68, "spin_orbit_coupling_included": true, "bare_ionisation_energy_eV": 5.68, "bare_electron_affinity_eV": 1.82}, "fit": "1 cell of BaO₂(001) on 1 of KH(100), with [010] along [011], in 15.8 Å² and 32 atoms; the film is strained by +4.9% and +4.9% in the plane and −2.0% along its normal", "values": {"valence_offset_eV": -0.17, "conduction_offset_eV": -0.82, "work_of_separation_J_per_m2": 0.67, "shortest_distance_across_A": 2.47, "interface_dipole_eV": 1.06, "alignment": "staggered (type II), with the lower conduction edge in BaO₂ and the higher valence edge in KH"}, "standard_errors": {}, "definitions": {"valence_offset_eV": "The film's valence edge less the substrate's.", "conduction_offset_eV": "The film's conduction edge less the substrate's.", "work_of_separation_J_per_m2": "The energy to part the interface into two relaxed slabs, with the film still strained.", "shortest_distance_across_A": "The shortest distance between an atom of the substrate and one of the film.", "interface_dipole_eV": "How far joining raises the film's levels against the substrate's, from where a common vacuum level puts them."}, "search": ["the learned potential PET-MAD, with D3's dispersion, relaxed 32 placings, and has a work of separation of 0.68 J/m² for this one", "KH ends, before relaxing and in one cell of its face, in KH, KH at 2.8 Å", "BaO₂ ends, before relaxing and in one cell of its face, in O, Ba at 0.7 Å, O at 1.5 Å"], "other_endings": [], "bonding": "shortest distance across 2.47 Å (O–K, the film's atom first); contacts within 1.17 times their covalent radii and 0.7 Å of both atoms' shortest: O–K 6.3 per nm² at 2.47 Å", "structure": {"cell_A": [[3.976, 0.0, 0.0], [0.0, 3.976, 0.0], [0.0, 0.0, 50.4]], "symbols": "K H K H K H K H K H K H K H O Ba O O Ba O O Ba O O Ba O O Ba O O Ba O", "substrate_atoms": 14, "positions_from_the_learned_potential_A": [[3.98, 3.98, 6.5], [1.98, 1.99, 6.55], [2.0, 2.0, 9.32], [3.97, 0.0, 9.31], [0.0, 0.0, 12.12], [1.99, 1.99, 12.12], [1.99, 1.99, 14.94], [3.98, -0.0, 14.94], [0.0, 0.0, 17.75], [1.99, 1.99, 17.75], [2.02, 2.01, 20.56], [0.03, 0.02, 20.5], [0.06, 0.05, 23.29], [2.04, 2.04, 23.4], [2.05, 2.06, 43.9], [0.06, 0.06, 43.14], [2.05, 2.07, 42.4], [0.06, 0.08, 40.57], [2.05, 2.06, 39.83], [0.07, 0.08, 39.09], [2.06, 2.07, 37.24], [0.07, 0.08, 36.5], [2.06, 2.07, 35.75], [0.07, 0.08, 33.9], [2.06, 2.07, 33.16], [0.07, 0.08, 32.41], [2.06, 2.07, 30.56], [0.07, 0.06, 29.83], [2.04, 2.07, 29.08], [0.07, 0.08, 27.26], [2.04, 2.04, 26.51], [0.06, 0.06, 25.78]], "relaxed_positions_A": [[3.98, 3.98, 6.5], [1.98, 1.99, 6.55], [2.0, 2.0, 9.32], [3.97, 0.0, 9.31], [0.0, 0.0, 12.12], [1.99, 1.99, 12.12], [1.99, 1.99, 14.94], [3.98, 0.0, 14.94], [0.0, 0.0, 17.75], [1.99, 1.99, 17.75], [2.01, 2.01, 20.56], [0.02, 0.02, 20.54], [0.04, 0.04, 23.3], [2.03, 2.03, 23.46], [2.04, 2.04, 43.9], [0.05, 0.05, 43.14], [2.04, 2.06, 42.4], [0.05, 0.07, 40.57], [2.04, 2.05, 39.83], [0.06, 0.07, 39.1], [2.05, 2.06, 37.24], [0.06, 0.07, 36.5], [2.05, 2.06, 35.76], [0.06, 0.07, 33.9], [2.05, 2.06, 33.16], [0.06, 0.07, 32.42], [2.05, 2.06, 30.57], [0.06, 0.05, 29.83], [2.04, 2.06, 29.09], [0.06, 0.07, 27.24], [2.03, 2.03, 26.49], [0.05, 0.05, 25.77]], "largest_force_eV_per_A": 0.049}, "notes_on_the_results": {"warnings": ["In the slab of BaO₂, the elements' potentials have shifted from the bulk's by amounts that differ by 0.43 eV, and their mean places its edges."]}, "run_times": ["structure search with the learned potential PET-MAD and D3 (32 atoms): 96 s on 16 vCPUs (AMD EPYC).", "r²SCAN+rVV10 potentials and edges of a bulk crystal in our DFT code, 2 runs (2 to 3 atoms): 4 to 6 s each on 16 vCPUs (Intel Xeon).", "HSE06 band edges of a bulk crystal in our DFT code, 2 runs (2 to 3 atoms): 4 to 8 s each on 16 vCPUs (AMD EPYC).", "r²SCAN+rVV10 relaxation of a slab in our DFT code, 3 runs (14 to 32 atoms): 21 to 77 s each on 16 vCPUs (AMD EPYC).", "r²SCAN+rVV10 single point of a slab in our DFT code, 3 runs (14 to 32 atoms): 9 to 26 s each on 16 vCPUs (AMD EPYC)."]}